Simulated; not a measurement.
{"material": "Pm-3m NiAl(110) on Pn-3m Cu₂O(110)", "family": "metals on semiconductors and insulators", "design": {"substrate": "Cu2O", "film": "NiAl", "fit": 1}, "method": "One abrupt interface between two stoichiometric slabs in vacuum, at 0 K, with the film strained to the substrate. Indices are on the axes of each space group's standard setting. Each crystal was relaxed beforehand in r²SCAN+rVV10 in VASP. The learned potential PET-MAD ranked its faces and endings, and with D3 chose the arrangement, and but for magnetic metals and some other magnets set the film's thinning and inner displacements and each slab's far face, which DFT holds as they are. r²SCAN+rVV10 in our DFT code (PAW, 480 eV, dipole correction) relaxed up to 6 Å on each side of the interface, and the same atoms of each slab alone, for up to three pairs of endings. The values are those of the pair with the highest work of separation less the cost of its two cuts, which is the potential's less what the bare slabs gain in DFT. That pair's bare substrate is then looked up in a table, made once beforehand, of the slabs that this library's calculations relaxed for the same cut of that face. The lowest in the same cell and on the same k-mesh is taken, unless one on another mesh, or in a smaller cell that tiles this one, is clearly lower. Any with more paired anions is passed over. The table's slab is run as it stands, in this cell and on this k-mesh, and here it's 0.18 J/m² lower than the search's own. So the work of separation, the substrate's bare levels and the dipole are that slab's. The bare film is the search's own, and may not be its lowest. The field that carries the joined cell's band edges to the interface is still fitted with the search's own slab. Band edges are those of the unstrained bulk crystals in HSE06, plus any spin–orbit shift, lined up by the atoms' potentials in each slab's middle, and followed to the interface along any field there. The spin–orbit shifts of Cu₂O are from r²SCAN in VASP.", "check_against_measurements": {"summary": "The barriers were compared with published measurements on 249 pairs, whatever face was measured and with a pair's two barriers related by its measured gap, and were 0.45 eV off for electrons and 0.53 for holes (root mean square), with the largest misses on wide gaps. Their differences between two substrates under one metal beat predicting none, though for electrons only narrowly without the gaps of over 5 eV, but those between two metals on one substrate didn't: they were 0.44 eV off against 0.38, though 70% of those measured at 0.2 eV or more had the right sign. The works were compared with those of 62 pairs, mostly from liquid drops on ceramics or glass and then raised by 28% (the median by which the solid metals' calculated surface energies exceed their liquids' measured surface tensions), and were 0.76 J/m² too high on average, most of all on nitrides, SiC and diamond, and their differences were worse than predicting none (1.04 against 0.54 J/m²). The dipole is unchecked. Where two metals' barriers were calculated to differ by 0.65 eV or more, the measured difference was typically a third of that, so a ranking of metals is the calculation's, and may not hold in real contacts. The 25 electron barriers that were calculated at 0.6 eV or less, with 1.5 eV or more for holes, were 0.5 eV too low on average. About a fifth of the library was added after this comparison: most of its magnets, ordered alloys and semimetals, every crystal of over 24 atoms, and those with Pr, Nd or a noble gas. Eleven electron barriers with those metals, seven of them Cr's, were then 0.77 eV off, or 0.43 without Cr on BN, which was 2.2 eV too low. Three more were stopped unfinished.", "properties": {"electron barrier": {"bar": "missed, with an error in a change of substrate of 0.63 eV, against a bar of 0.40 and 1.31 for predicting no change", "least_change_taken_as_resolved": "0.65 eV"}, "hole barrier": {"bar": "missed, with an error in a change of substrate of 0.80 eV, against a bar of 0.40 and 1.71 for predicting no change", "least_change_taken_as_resolved": "0.8 eV"}}, "failed": {"a barrier's change between two metals on one substrate": "an error of 0.44 eV, against a bar of 0.40 and 0.38 for predicting no change", "work of separation": "an error in a change of 1.04 J/m², against a bar of 0.45 and 0.54 for predicting no change"}}, "known_limit": "Against measurements of liquid metals on crystals with a gap, this method's works of separation did worse than predicting no change. They are those of ideal, clean faces, and can be many times the measured ones, above all on diamond, SiC and nitrides.", "warnings": ["Nothing tests how far the two crystals would react in time, or whether this interface could be grown. Other faces, endings or oxygen contents can give very different values."], "caution": "Some of these results are doubtful; see the notes after them.", "substrate": {"formula": "Cu2O", "space_group": "Pn-3m", "lattice_lengths_A": [4.24, 4.24, 4.24], "face": "(110)", "cells_in_the_ending": 1, "outer_planes_before_relaxing": "Cu, Cu₂O₂ at 1.5 Å, Cu₂ at 3.0 Å (the cut goes through a plane of Cu₂, and leaves it partly filled, with Cu)", "on_the_relaxed_bare_face": "each element's outermost atom lies at a depth of 0.0 Å for Cu and 0.4 Å for O", "hse06_gap_eV": 1.95, "r2scan_rvv10_gap_without_spin_orbit_coupling_eV": 0.79, "spin_orbit_coupling_included": true, "bare_ionisation_energy_eV": 5.28, "bare_electron_affinity_eV": 3.33}, "film": {"formula": "NiAl", "space_group": "Pm-3m", "lattice_lengths_A": [2.857, 2.857, 2.857], "face": "(110)", "cells_in_the_ending": 1, "outer_planes_before_relaxing": "NiAl, NiAl at 2.0 Å", "on_the_relaxed_bare_face": "each element's outermost atom lies at a depth of 0.0 Å for Al and 0.1 Å for Ni", "note": "The lattice lengths are the unstrained crystal's, and the bare levels the strained film's.", "bare_work_function_eV": 4.91}, "fit": "2 cells of NiAl(110) on 1 of Cu₂O(110), with [1-10] along [001], in 25.4 Å² and 72 atoms; the film is strained by +4.9% and +4.9% in the plane and −2.5% along its normal", "values": {"electron_barrier_eV": 0.82, "hole_barrier_eV": 1.13, "work_of_separation_J_per_m2": 2.28, "shortest_distance_across_A": 1.85, "interface_dipole_eV": 0.76}, "standard_errors": {}, "definitions": {"electron_barrier_eV": "The substrate's conduction edge less the Fermi level.", "hole_barrier_eV": "The Fermi level less the substrate's valence edge.", "work_of_separation_J_per_m2": "The energy to part the interface into two relaxed slabs, with the film still strained.", "shortest_distance_across_A": "The shortest distance between an atom of the substrate and one of the film.", "interface_dipole_eV": "How far joining raises the film's levels against the substrate's, from where a common vacuum level puts them."}, "search": ["the learned potential PET-MAD, with D3's dispersion, relaxed 32 placings, and has a work of separation of 2.54 J/m² for this one, against its own bare slabs", "Cu₂O ends, before relaxing and in one cell of its face, in Cu, Cu₂O₂ at 1.5 Å, Cu₂ at 3.0 Å (the cut goes through a plane of Cu₂, and leaves it partly filled, with Cu)", "NiAl ends, before relaxing and in one cell of its face, in NiAl, NiAl at 2.0 Å"], "other_endings": [], "bonding": "shortest distance across 1.85 Å (Al–O, the film's atom first); contacts within 1.17 times their covalent radii and 0.7 Å of both atoms' shortest: Al–O 3.9 per nm² at 1.85 Å, Al–Cu 7.9 per nm² at 2.31–2.91 Å, Ni–Cu 15.7 per nm² at 2.45–2.95 Å", "structure": {"cell_A": [[4.24, 0.0, 0.0], [0.0, 5.996, 0.0], [0.0, 0.0, 48.0]], "symbols": "Cu Cu Cu O O Cu Cu Cu Cu O O Cu Cu Cu Cu O O Cu Cu Cu Cu O O Cu Cu Cu Cu O O Cu Cu Cu Cu O O Cu Cu Cu Cu O O Cu Cu Cu Cu O O Cu Ni Al Ni Al Ni Al Ni Al Ni Al Ni Al Ni Al Ni Al Ni Al Ni Al Ni Al Ni Al", "substrate_atoms": 48, "positions_from_the_learned_potential_A": [[1.82, 3.0, 7.1], [3.36, 4.6, 7.92], [3.36, 1.41, 7.91], [0.05, 3.0, 7.75], [2.24, 0.0, 7.78], [1.14, 0.0, 9.23], [0.92, 3.0, 9.42], [3.24, 1.52, 10.77], [3.24, 4.49, 10.77], [0.05, 0.01, 10.73], [2.15, 3.0, 10.8], [1.06, 3.0, 12.25], [1.06, 0.0, 12.25], [3.18, 4.5, 13.75], [3.18, 1.5, 13.75], [0.0, 3.0, 13.75], [2.12, 0.0, 13.75], [1.06, 0.0, 15.25], [1.06, 3.0, 15.25], [3.18, 1.5, 16.75], [3.18, 4.5, 16.75], [0.0, 0.0, 16.75], [2.12, 3.0, 16.75], [1.06, 3.0, 18.25], [1.06, 0.0, 18.25], [3.18, 4.5, 19.75], [3.18, 1.5, 19.75], [0.0, 3.0, 19.75], [2.12, 0.0, 19.75], [1.06, 0.0, 21.25], [1.06, 3.0, 21.25], [3.18, 1.5, 22.74], [3.18, 4.5, 22.74], [0.0, 0.0, 22.74], [2.12, 3.0, 22.74], [1.06, 3.0, 24.24], [1.06, 0.0, 24.24], [3.34, 4.5, 25.61], [3.33, 1.53, 25.65], [0.16, 3.01, 25.87], [2.29, 0.02, 25.58], [0.99, 5.97, 26.87], [0.96, 2.83, 27.54], [2.86, 1.23, 28.64], [2.89, 4.3, 28.7], [3.77, 5.76, 27.96], [1.93, 2.76, 29.15], [0.78, 5.75, 29.4], [2.22, 1.26, 40.79], [0.1, 2.76, 40.9], [0.1, 1.26, 38.89], [2.22, 2.76, 38.94], [2.21, 1.26, 36.98], [0.09, 2.76, 36.96], [0.09, 1.26, 35.0], [2.21, 2.76, 35.02], [2.2, 1.3, 33.04], [0.08, 2.76, 33.05], [0.03, 1.24, 31.23], [2.17, 2.76, 30.98], [2.22, 4.26, 40.79], [0.1, 5.76, 40.9], [0.1, 4.26, 38.89], [2.22, 5.76, 38.94], [2.21, 4.26, 36.98], [0.09, 5.76, 36.96], [0.09, 4.26, 35.0], [2.21, 5.76, 35.0], [2.19, 4.22, 33.04], [0.1, 5.76, 33.08], [0.04, 4.28, 31.23], [2.28, 5.76, 31.14]], "relaxed_positions_A": [[1.82, 3.0, 7.1], [3.36, 4.6, 7.92], [3.36, 1.41, 7.91], [0.05, 3.0, 7.75], [2.24, 0.0, 7.78], [1.14, 0.0, 9.23], [0.92, 3.0, 9.42], [3.24, 1.52, 10.77], [3.24, 4.49, 10.77], [0.05, 0.01, 10.73], [2.15, 3.0, 10.8], [1.06, 3.0, 12.25], [1.06, 0.0, 12.25], [3.18, 4.5, 13.75], [3.18, 1.5, 13.75], [0.0, 3.0, 13.75], [2.12, 0.0, 13.75], [1.06, 0.0, 15.25], [1.06, 3.0, 15.25], [3.18, 1.5, 16.75], [3.18, 4.5, 16.75], [0.0, 0.0, 16.75], [2.12, 3.0, 16.75], [1.06, 3.0, 18.25], [1.06, 0.0, 18.25], [3.18, 4.5, 19.75], [3.18, 1.5, 19.75], [0.0, 3.0, 19.75], [2.12, 0.0, 19.75], [1.06, 0.0, 21.25], [1.06, 3.0, 21.25], [3.18, 1.5, 22.74], [3.18, 4.5, 22.74], [0.0, 0.0, 22.74], [2.12, 3.0, 22.74], [1.06, 3.0, 24.24], [1.06, 0.0, 24.24], [3.35, 4.48, 25.64], [3.34, 1.53, 25.67], [0.19, 3.0, 25.89], [2.32, 0.01, 25.56], [1.04, 5.95, 26.89], [1.01, 2.85, 27.56], [2.88, 1.21, 28.66], [2.92, 4.31, 28.72], [3.8, 5.76, 27.94], [1.97, 2.76, 29.17], [0.77, 5.75, 29.41], [2.21, 1.26, 40.82], [0.09, 2.76, 40.93], [0.09, 1.26, 38.92], [2.2, 2.76, 38.97], [2.2, 1.26, 37.0], [0.08, 2.76, 36.99], [0.1, 1.27, 35.03], [2.21, 2.76, 35.04], [2.22, 1.28, 33.07], [0.09, 2.76, 33.05], [0.04, 1.2, 31.26], [2.16, 2.76, 31.01], [2.21, 4.26, 40.82], [0.09, 5.76, 40.93], [0.09, 4.26, 38.92], [2.2, 5.76, 38.97], [2.2, 4.26, 37.0], [0.08, 5.76, 36.99], [0.1, 4.24, 35.03], [2.22, 5.76, 35.04], [2.22, 4.23, 33.07], [0.11, 5.75, 33.13], [0.03, 4.31, 31.25], [2.27, 5.76, 31.17]], "largest_force_eV_per_A": 0.016}, "notes_on_the_results": {"warnings": ["Cu₂O's bare levels, and so the dipole, are those of its partly filled plane, and may be far from a real surface's. So may the line-up, where the crystals hardly bond.", "Alone, the slab of Cu₂O has rearranged, moving an atom of Cu by 1.8 Å. Its bare levels are that slab's, and the work is measured against it.", "The method joins the film to the table's slab again only where under 0.5 J/m² of work is left, so this joined cell is the search's own, and may not be the lowest. A lower one would have a higher work, and could have another line-up and dipole.", "The comparison with measurements had each search's own bare slabs and joined cell, so it doesn't test a work that is found this way."]}, "run_times": ["structure search with the learned potential PET-MAD and D3 (72 atoms): 108 s on 16 vCPUs (AMD EPYC).", "r²SCAN+rVV10 potentials and edges of a bulk crystal in our DFT code (6 atoms): 6 s on 16 vCPUs (AMD EPYC).", "HSE06 band edges of a bulk crystal in our DFT code (6 atoms): 9 s on 16 vCPUs (AMD EPYC).", "r²SCAN+rVV10 relaxation of a slab in our DFT code, 3 runs (24 to 72 atoms): 21 to 144 s each on 16 vCPUs (AMD EPYC, Intel Xeon).", "r²SCAN+rVV10 single point of a slab in our DFT code, 3 runs (24 to 72 atoms): 34 to 238 s each on 16 vCPUs (AMD EPYC).", "r²SCAN+rVV10 single point of the table's slab in our DFT code (48 atoms): 168 s on 16 vCPUs (Intel Xeon).", "HSE06 band edges of Cu₂O, at listed points and over the zone, in our DFT code (6 atoms): 9 s on 16 vCPUs (AMD EPYC)."]}